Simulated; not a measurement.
{"formula": "Ag4MnGe2S7", "space_group": "Cc", "property": "surface energy and band edges", "of": {"face": "(2 0 -1)", "terminations": ["MnS2, with Ag at 0.64 Å beneath it as cut", "Ag, with S at 0.18 Å, S at 0.40 Å, Ag at 0.59 Å and Ge at 0.95 Å beneath it as cut"], "pattern": "1 of 2 that end so"}, "method": {"name": "r²SCAN on a slab", "program": "dft"}, "notes": ["The cut breaks 6.7 Ag–S (2.50 to 2.66 Å), 2.2 Ge–S (2.21 to 2.33 Å) and 1.1 Mn–S (2.39 Å) bonds per nm², for the two new faces together.", "The slab's two sides differ, so its energy and stress are their means, and any pair of numbers is in the order of the terminations.", "The slab is bare and stoichiometric. A learned potential (PET-OMat) chose its cut.", "The remaining notes are on the crystal's structure and ground state.", "r²SCAN can choose the wrong magnetic order, or give one to a crystal that really has none."], "caution": "Some of these results are doubtful; see the notes after them.", "structure": {"cell": {"a": 17.499, "b": 6.776, "c": 10.463, "beta": 93.29}, "sites": [["Ag", "4a", 0, 0.1222, 0], ["Ag", "4a", 0.0596, 0.3164, 0.3444], ["Ag", "4a", 0.2143, 0.3017, 0.0687], ["Ag", "4a", 0.2771, 0.1676, 0.4489], ["Mn", "4a", 0.4307, 0.1805, 0.1574], ["Ge", "4a", 0.1408, 0.1731, 0.7396], ["Ge", "4a", 0.3533, 0.3265, 0.7943], ["S", "4a", 0.0495, 0.2073, 0.582], ["S", "4a", 0.1042, 0.3332, 0.9072], ["S", "4a", 0.1745, 0.135, 0.2705], ["S", "4a", 0.245, 0.3348, 0.6575], ["S", "4a", 0.3353, 0.1785, 0.9788], ["S", "4a", 0.3846, 0.3615, 0.3368], ["S", "4a", 0.4443, 0.1753, 0.6916]], "relaxed_in": "r²SCAN", "starting_structure": "a guess, made by putting other elements into another crystal's structure, and relaxing or resizing it with learned potentials", "slab": {"atoms": 168, "thickness_A": 20.7, "surface_cell": {"a": 13.55, "b": 13.67, "gamma": 75.7}}}, "values": {"mean_surface_energy_J_per_m2": null, "ionisation_energy_eV": null, "electron_affinity_eV": null}, "ground_state": {"method": "r²SCAN", "program": "dft", "energy_above_hull_meV_per_atom": 1, "magnetic_order": "antiferromagnetic"}, "notes_on_the_results": {"notes": ["As cut, the slab has an electric field inside, from a polar cut or from charge that passes between its sides, and it wasn't relaxed. Another termination of this face needn't have one. Such a field tilts a slab's levels, and makes its energy depend on its thickness. So its figures are unreliable, and none is given as a value.", "The remaining notes are on the crystal's structure and ground state.", "Without a U, the gap in r²SCAN of a compound with moments on an open d shell can be several times too narrow."], "on_the_method": {"known_error": "None applies, since it gives no value."}}, "run_times": {"this_property": ["The learned potential PET-OMat, first guess at the structure, which DFT may not use (56 atoms): 11 s on 4 vCPUs (AMD EPYC).", "The learned potential PET-OMat, screening and relaxations of candidate slabs, 8 runs: from 8 s (at most 96 atoms) to 12 min (at most 173 atoms, 12 faces) on 16 vCPUs (AMD EPYC), summing to 23 min.", "r²SCAN single point, 25 runs (spin-polarised): from 36 s (56 atoms, 12 k-points) to 13 min (56 atoms, 160 k-points) on 16 vCPUs, summing to 1.9 h.", "r²SCAN single point, 8 runs (spin-polarised): from 12 min (168 atoms, 16 k-points, cell with vacuum) to 54 min (168 atoms, 24 k-points, cell with vacuum) on 32 vCPUs, summing to 3.4 h.", "r²SCAN relaxation in a fixed cell, 4 runs (spin-polarised, cell with vacuum): from 2.6 min (56 atoms, 4 k-points, 6 steps) to 5.6 min (112 atoms, 2 k-points, 6 steps) on 16 vCPUs, summing to 17 min.", "r²SCAN single point with band energies, 3 runs (spin-polarised): from 59 s (56 atoms, 8 k-points, bands at 1 k-point) to 16 min (168 atoms, 4 k-points, bands at 14 k-points, cell with vacuum) on 16 vCPUs, summing to 29 min.", "HSE06 single point with band energies (56 atoms, 4 k-points, bands at 1 k-point, spin-polarised): 1.9 min on 32 vCPUs (AMD EPYC).", "HSE06 single point, 2 runs (spin-polarised, cell with vacuum): 6.5 min (112 atoms, 1 k-point) and 11 min (56 atoms, 4 k-points) on 16 vCPUs (Intel Xeon).", "Together these used 164 vCPU-hours.", "These runs were for 10 cuts of its faces together."]}}